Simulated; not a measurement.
{"material": "I4mm Pb₂ZrTiO₆(110) [perovskite (100)] on P4mm PbTiO₃(100)", "family": "junctions of semiconductors and insulators", "design": {"substrate": "PbTiO3", "film": "Pb2ZrTiO6", "fit": 1}, "method": "One abrupt interface between two stoichiometric slabs in vacuum, at 0 K, with the film strained to the substrate. Indices are on the axes of each space group's standard setting. Each crystal was relaxed beforehand in r²SCAN+rVV10 in VASP. The learned potential PET-MAD ranked its faces and endings, and with D3 chose the arrangement, and but for magnetic metals and some other magnets set the film's thinning and inner displacements and each slab's far face, which DFT holds as they are. r²SCAN+rVV10 in our DFT code (PAW, 480 eV, dipole correction) relaxed up to 6 Å on each side of the interface, and the same atoms of each slab alone, for up to three pairs of endings. The values are those of the pair with the highest work of separation less the cost of its two cuts, which is the potential's less what the bare slabs gain in DFT. Band edges are those of the unstrained bulk crystals in HSE06, plus any spin–orbit shift, lined up by the atoms' potentials in each slab's middle, and followed to the interface along any field there. The spin–orbit shifts of PbTiO₃ and Pb₂ZrTiO₆ are HSE06's own, on that build. They're how far the whole zone's edges move, against the mean potential, when the coupling is turned on.", "check_against_measurements": {"summary": "The valence offsets were compared with published measurements on 103 pairs, whatever face was measured, and the conduction offsets on 40, many of them derived from measured gaps. They were 0.91 and 0.93 eV off (root mean square). Half of the valence offsets were within 0.38 eV, but 19 missed by over 1 eV, and the worst by 3.9 eV. Sorted afterwards, those with a face that is said to be made neutral by a partly filled plane, or with a warning of a field, did no better than predicting no change, and those with a gap of over 6 eV were about 1.2 eV off. The work and the dipole are unchecked. About a fifth of the library was added after this comparison: most of its magnets, ordered alloys and semimetals, every crystal of over 24 atoms, and those with Pr, Nd or a noble gas.", "properties": {"valence offset": {"bar": "missed, with a mean error in a change of 0.92 eV, against a bar of 0.35 and 1.76 for predicting no change", "least_change_taken_as_resolved": "0.95 eV"}, "conduction offset": {"bar": "missed, with a mean error in a change of 0.70 eV, against a bar of 0.35 and 1.42 for predicting no change", "least_change_taken_as_resolved": "0.95 eV"}}}, "known_limit": "Our DFT code often warns that a k-mesh, which is shifted off Γ, lacks the crystal's symmetry. For 107 bulk crystals with that warning, the HSE06 gaps were within 0.1 eV of VASP's. Its effect on the slabs is untested.", "warnings": ["Pb₂ZrTiO₆ is a small ordered cell, which stands for a crystal whose mixed atoms are usually disordered. Its gap and band edges may differ from a random one's by a few tenths of an eV.", "Nothing tests how far the two crystals would react in time, or whether this interface could be grown. Other faces, endings or oxygen contents can give very different values."], "caution": "Some of these results are doubtful; see the notes after them.", "substrate": {"formula": "PbTiO3", "space_group": "P4mm", "lattice_lengths_A": [3.895, 3.895, 4.133], "face": "(100)", "cells_in_the_ending": 1, "outer_planes_before_relaxing": "TiO₂, PbO at 1.9 Å", "on_the_relaxed_bare_face": "each element's outermost atom lies at a depth of 0.0 Å for O, 0.2 Å for Ti and 1.8 Å for Pb", "hse06_gap_eV": 2.84, "r2scan_rvv10_gap_without_spin_orbit_coupling_eV": 2.0, "spin_orbit_coupling_included": true, "bare_ionisation_energy_eV": 6.11, "bare_electron_affinity_eV": 3.27}, "film": {"formula": "Pb2ZrTiO6", "space_group": "I4mm", "lattice_lengths_A": [5.683, 5.683, 8.287], "face": "(110)", "cells_in_the_ending": 1, "outer_planes_before_relaxing": "ZrTiO₄, Pb₂O₂ at 2.0 Å", "on_the_relaxed_bare_face": "each element's outermost atom lies at a depth of 0.0 Å for O, 0.3 Å for Zr, 0.4 Å for Ti and 2.0 Å for Pb", "note": "The lattice lengths are the unstrained crystal's, and the bare levels the strained film's.", "hse06_gap_eV": 3.11, "r2scan_rvv10_gap_without_spin_orbit_coupling_eV": 2.58, "spin_orbit_coupling_included": true, "bare_ionisation_energy_eV": 5.93, "bare_electron_affinity_eV": 2.82}, "fit": "1 cell of Pb₂ZrTiO₆(110) on 2 of PbTiO₃(100), with [1-1-1] along [011], in 32.2 Å² and 100 atoms; the film is strained by −0.3% and −3.1% in the plane and +2.1% along its normal", "values": {"valence_offset_eV": 0.01, "conduction_offset_eV": 0.28, "work_of_separation_J_per_m2": 2.31, "shortest_distance_across_A": 2.01, "interface_dipole_eV": -0.17, "alignment": "between types I and II, as the two valence edges are nearly level"}, "standard_errors": {}, "definitions": {"valence_offset_eV": "The film's valence edge less the substrate's.", "conduction_offset_eV": "The film's conduction edge less the substrate's.", "work_of_separation_J_per_m2": "The energy to part the interface into two relaxed slabs, with the film still strained.", "shortest_distance_across_A": "The shortest distance between an atom of the substrate and one of the film.", "interface_dipole_eV": "How far joining raises the film's levels against the substrate's, from where a common vacuum level puts them."}, "search": ["the learned potential PET-MAD, with D3's dispersion, relaxed 64 placings of 4 pairs of endings, and has a work of separation of 2.37 J/m² for this one", "PbTiO₃ ends, before relaxing and in one cell of its face, in TiO₂, PbO at 1.9 Å", "Pb₂ZrTiO₆ ends, before relaxing and in one cell of its face, in ZrTiO₄, Pb₂O₂ at 2.0 Å", "Pb₂ZrTiO₆'s indices are on its ordered cell's axes, and its (110) is the (100) face of its parent perovskite"], "other_endings": ["in the same DFT with Pb₂ZrTiO₆ ending in Pb₂O₂, ZrTiO₄ at 2.1 Å, which ranks 0.17 J/m² behind: valence offset −0.18 eV, conduction offset +0.09 eV, dipole −0.79 eV and work of separation 2.12 J/m², with a bare ionisation energy of 5.50 eV for Pb₂ZrTiO₆ and O–Ti nearest across (its joined cell's furthest atom, of O, moved 0.18 Å)", "in the same DFT with PbTiO₃ ending in PbO, TiO₂ at 1.9 Å, which ranks 0.31 J/m² behind: valence offset −0.17 eV, conduction offset +0.10 eV, dipole +0.60 eV and work of separation 2.00 J/m², with a bare ionisation energy of 5.17 eV for PbTiO₃ and Ti–O nearest across (its joined cell's furthest atom, of O, moved 0.21 Å)"], "bonding": "shortest distance across 2.01 Å (O–Ti, the film's atom first); contacts within 1.17 times their covalent radii and 0.7 Å of both atoms' shortest: O–Ti 6.2 per nm² at 2.01–2.04 Å, Ti–O 3.1 per nm² at 2.08 Å, Zr–O 3.1 per nm² at 2.16 Å", "structure": {"cell_A": [[3.895, 4.133, 0.0], [-3.895, 4.133, 0.0], [0.0, 0.0, 51.2]], "symbols": "Pb O Ti O O Pb O Ti O O Pb O Ti O O Pb O Ti O O Pb O Ti O O Pb O Ti O O Pb O Ti O O Pb O Ti O O Pb O Ti O O Pb O Ti O O O Pb Pb O Zr Ti O O O O O Pb Pb O Zr Ti O O O O O Pb Pb O Zr Ti O O O O O Pb Pb O Zr Ti O O O O O Pb Pb O Zr Ti O O O O", "substrate_atoms": 50, "positions_from_the_learned_potential_A": [[0.01, 8.09, 6.6], [1.95, 2.58, 6.59], [1.95, 2.21, 8.43], [-1.95, 4.57, 8.45], [-0.0, 2.58, 8.46], [0.01, 8.25, 10.46], [1.94, 2.56, 10.44], [1.95, 2.23, 12.37], [-1.95, 4.58, 12.37], [0.0, 2.54, 12.37], [-0.0, 0.02, 14.32], [1.95, 2.54, 14.32], [1.95, 2.23, 16.27], [-1.95, 4.58, 16.27], [0.0, 2.54, 16.27], [-0.0, 0.02, 18.21], [1.95, 2.54, 18.21], [1.94, 2.23, 20.15], [-1.94, 4.59, 20.16], [0.0, 2.53, 20.17], [0.0, 0.06, 22.14], [1.98, 2.54, 22.1], [1.98, 2.17, 23.99], [-1.89, 4.58, 23.88], [-0.0, 2.5, 24.15], [0.01, 3.96, 6.6], [-1.95, 2.58, 6.59], [-1.94, 2.21, 8.43], [1.94, 4.57, 8.45], [-0.0, 6.71, 8.46], [0.01, 4.12, 10.46], [-1.95, 2.56, 10.44], [-1.95, 2.23, 12.37], [1.95, 4.58, 12.37], [-0.0, 6.68, 12.37], [-0.0, 4.15, 14.32], [-1.95, 2.54, 14.32], [-1.95, 2.23, 16.27], [1.95, 4.58, 16.27], [-0.0, 6.68, 16.27], [-0.0, 4.15, 18.21], [-1.95, 2.54, 18.21], [-1.96, 2.23, 20.15], [1.94, 4.59, 20.15], [0.0, 6.69, 20.14], [-0.0, 4.17, 22.14], [-1.98, 2.53, 22.11], [-1.98, 2.17, 24.0], [1.88, 4.58, 23.89], [0.0, 6.73, 24.2], [-0.16, 2.5, 44.58], [1.93, 5.28, 44.61], [-1.9, 5.29, 44.46], [0.15, 6.77, 44.47], [-0.03, 2.88, 42.58], [0.05, 7.05, 42.63], [-0.46, 4.81, 42.62], [0.41, 0.58, 42.56], [-2.02, 2.17, 42.52], [2.01, 2.97, 42.71], [-0.02, 6.71, 40.58], [-1.86, 5.1, 40.5], [1.98, 5.12, 40.43], [-0.06, 2.64, 40.46], [-0.0, 7.02, 38.48], [0.01, 2.88, 38.48], [-0.08, 0.71, 38.48], [-0.06, 4.71, 38.48], [1.86, 2.57, 38.48], [-1.9, 2.57, 38.48], [-0.04, 2.63, 36.48], [2.02, 5.14, 36.46], [-1.87, 5.14, 36.41], [-0.05, 6.76, 36.38], [-0.0, 2.89, 34.38], [0.01, 7.01, 34.38], [-0.08, 4.84, 34.38], [-0.06, 0.58, 34.38], [-2.04, 2.57, 34.38], [1.99, 2.57, 34.37], [-0.04, 6.76, 32.38], [-1.87, 5.14, 32.35], [2.02, 5.14, 32.3], [-0.05, 2.63, 32.27], [0.0, 7.0, 30.3], [0.03, 2.9, 30.3], [-0.24, 0.7, 30.29], [0.11, 4.73, 30.27], [1.86, 2.44, 30.34], [-1.89, 2.77, 30.27], [-0.01, 2.64, 28.31], [2.18, 5.03, 28.29], [-1.8, 5.06, 28.21], [-0.21, 6.88, 28.2], [0.02, 2.98, 26.25], [0.01, 7.08, 26.26], [-0.05, 4.89, 26.51], [0.01, 0.58, 26.43], [-2.01, 2.6, 25.98], [2.01, 2.61, 25.95]], "relaxed_positions_A": [[0.01, 8.09, 6.6], [1.95, 2.58, 6.59], [1.95, 2.21, 8.43], [-1.95, 4.57, 8.45], [-0.0, 2.58, 8.46], [0.01, 8.25, 10.46], [1.94, 2.56, 10.44], [1.95, 2.23, 12.37], [-1.95, 4.58, 12.37], [0.0, 2.54, 12.37], [0.0, 0.02, 14.32], [1.95, 2.54, 14.32], [1.95, 2.23, 16.27], [-1.95, 4.58, 16.27], [0.0, 2.54, 16.27], [0.0, 0.02, 18.21], [1.95, 2.54, 18.21], [1.95, 2.23, 20.15], [-1.94, 4.58, 20.16], [-0.0, 2.53, 20.17], [-0.0, 0.06, 22.14], [1.98, 2.53, 22.1], [1.98, 2.17, 23.99], [-1.89, 4.58, 23.89], [-0.0, 2.5, 24.15], [0.01, 3.96, 6.6], [-1.95, 2.58, 6.59], [-1.94, 2.21, 8.43], [1.94, 4.57, 8.45], [-0.0, 6.71, 8.46], [0.01, 4.12, 10.46], [-1.95, 2.56, 10.44], [-1.95, 2.23, 12.37], [1.95, 4.58, 12.37], [0.0, 6.68, 12.37], [0.0, 4.15, 14.32], [-1.95, 2.54, 14.32], [-1.95, 2.23, 16.27], [1.95, 4.58, 16.27], [0.0, 6.68, 16.27], [0.0, 4.15, 18.21], [-1.95, 2.54, 18.21], [-1.95, 2.23, 20.15], [1.94, 4.58, 20.15], [0.0, 6.68, 20.15], [-0.0, 4.17, 22.13], [-1.98, 2.53, 22.11], [-1.98, 2.18, 24.0], [1.89, 4.59, 23.9], [0.0, 6.73, 24.21], [-0.16, 2.5, 44.58], [1.93, 5.28, 44.62], [-1.9, 5.29, 44.47], [0.15, 6.77, 44.48], [-0.03, 2.88, 42.59], [0.05, 7.05, 42.64], [-0.46, 4.81, 42.62], [0.41, 0.58, 42.56], [-2.02, 2.18, 42.52], [2.01, 2.97, 42.71], [-0.02, 6.72, 40.58], [-1.86, 5.1, 40.51], [1.98, 5.12, 40.43], [-0.06, 2.64, 40.47], [-0.0, 7.02, 38.49], [0.01, 2.88, 38.49], [-0.08, 0.71, 38.49], [-0.05, 4.71, 38.49], [1.86, 2.57, 38.49], [-1.9, 2.57, 38.48], [-0.04, 2.63, 36.49], [2.03, 5.14, 36.46], [-1.87, 5.14, 36.41], [-0.05, 6.77, 36.38], [-0.0, 2.89, 34.39], [0.01, 7.01, 34.39], [-0.08, 4.84, 34.38], [-0.05, 0.58, 34.38], [-2.03, 2.57, 34.39], [1.99, 2.57, 34.38], [-0.04, 6.76, 32.38], [-1.87, 5.14, 32.36], [2.02, 5.14, 32.31], [-0.05, 2.63, 32.28], [0.01, 7.01, 30.3], [0.03, 2.89, 30.3], [-0.24, 0.71, 30.3], [0.12, 4.72, 30.28], [1.87, 2.44, 30.35], [-1.89, 2.78, 30.27], [0.01, 2.66, 28.31], [2.18, 5.02, 28.28], [-1.81, 5.06, 28.22], [-0.22, 6.89, 28.21], [0.01, 2.98, 26.26], [0.0, 7.07, 26.26], [-0.03, 4.89, 26.52], [-0.0, 0.58, 26.44], [-2.01, 2.61, 25.99], [2.0, 2.61, 25.95]], "largest_force_eV_per_A": 0.072}, "notes_on_the_results": {"warnings": ["The comparison with measurements had no search of the whole zone, and took every spin–orbit shift from r²SCAN, so it doesn't test how the edges of PbTiO₃ and Pb₂ZrTiO₆ are found here."]}, "run_times": ["structure search with the learned potential PET-MAD and D3 (100 atoms): 373 s on 16 vCPUs (AMD EPYC).", "r²SCAN+rVV10 potentials and edges of a bulk crystal in our DFT code, 2 runs (5 to 10 atoms): 4 to 7 s each on 16 vCPUs (AMD EPYC).", "HSE06 band edges of a bulk crystal in our DFT code, 2 runs (5 to 10 atoms): 10 to 39 s each on 16 vCPUs (AMD EPYC, Intel Xeon).", "r²SCAN+rVV10 relaxation of a slab in our DFT code, 7 runs (50 to 100 atoms): 41 to 375 s each on 16 vCPUs (AMD EPYC).", "r²SCAN+rVV10 single point of a slab in our DFT code, 7 runs (50 to 100 atoms): 15 to 97 s each on 16 vCPUs (AMD EPYC, Intel Xeon).", "HSE06 band edges of PbTiO₃, at listed points and over the zone, in our DFT code (5 atoms): 12 s on 16 vCPUs (AMD EPYC).", "HSE06 band edges of PbTiO₃ over the zone, without and with spin–orbit coupling, each started from r²SCAN, in our DFT code (5 atoms): 39 s on 16 vCPUs (Intel Xeon).", "HSE06 band edges of Pb₂ZrTiO₆, at listed points and over the zone, in our DFT code (10 atoms): 21 s on 16 vCPUs (AMD EPYC).", "HSE06 band edges of Pb₂ZrTiO₆ over the zone, without and with spin–orbit coupling, each started from r²SCAN, in our DFT code (10 atoms): 351 s on 16 vCPUs (Intel Xeon)."]}